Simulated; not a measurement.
{"reaction": "Ni(CH2CHCH2)Cp + SiH2Cl2 → NiCpCl + SiH2ClCH2CHCH2", "what": "Exchange of ligands in the gas: CH2CHCH2 on Ni changes places with Cl on the Si of SiH2Cl2.", "abbreviations": {"Cp": "cyclopentadienyl, C5H5", "CH2CHCH2": "allyl"}, "about": "One reaction of two uncharged molecules in the gas. The first is a precursor for atomic layer or chemical vapour deposition, a fragment of one or the product of its earlier exchanges, and the other a co-reactant, etchant, by-product or radical that it may meet. Such reactions run where doses overlap, and are only analogues of those on a surface. The reaction was listed by rule, so the same pair may react faster in another way, and its molecules may never have been made. Each is taken as a monomer, though some, such as BH3 and many of Al's, dimerise. Formulas show which atoms are joined, and no multiple bonds.", "method": {"program": "PySCF 2.15.1, in Gaussian basis sets with density fitting. Elements beyond Kr have scalar-relativistic core potentials, and lighter ones no relativity.", "search": "The learned potential OrbMol-v2 searched each molecule's shapes, conformers and spins. It sought the path from random guesses with the bonds half made, and by drawing the free molecules together, and followed each saddle down on both sides. Isomers of one complex are taken to interconvert freely.", "structures": "The lowest few forms of each molecule and the lowest path's saddles were relaxed in ωB97X-D3(BJ), in def2-TZVP with def2-SVP on C and H. So were that path's intermediates, and the reactants' complex and the deepest one where the potential binds them by over 34 kJ/mol, in one whole spin. That functional also gave the harmonic vibrations (by finite differences), the dipoles, the Mayer bond orders and the Hirshfeld charges, whose free atoms are spherical, spin-restricted Hartree–Fock ones.", "energies": "Single points on those structures in def2-TZVPD, with no counterpoise correction. ωB97M-V is the main method, and each molecule has the spin that is lowest in it. Open shells are unrestricted, and so is a singlet saddle, pair's complex or molecule with a partly filled d shell, where ωB97X-D3(BJ) finds that lower. Those states were tested for stability only in that functional, from which the others start. The d⁰ molecules of Cr, Ru and Os were tested too, unless a doubt says otherwise, but are taken as open shells only where all four functionals prefer that by 8 kJ/mol or more, since exact exchange favours it. Other singlet molecules are restricted and untested. r²SCAN has no exact exchange, and usually puts barriers too low. Spin–orbit coupling is left out, but for the levels of free O, OH and halogen atoms, which are from separate first-order PBE0 runs in our DFT code.", "CCSD(T)": "On restricted Hartree–Fock orbitals with a frozen core, in def2-TZVPP, plus MP2's change on going to def2-QZVPP. It isn't extrapolated to a complete basis. Transition metals' outer s and p shells, and the d shells of Ga to Br and In to I, are correlated in these valence bases with no counterpoise correction, which overbinds their saddles and complexes (by up to 26 kJ/mol, or 39%, in a few tests in MP2).", "thermal_terms": "Ideal gases at 1 bar, of rigid rotors with unscaled harmonic vibrations, each in one conformer. The entropy of modes under about 100 cm⁻¹ is damped by Grimme's formula. All the methods share these terms.", "rates": "Transition-state theory from the free reactants over each saddle, with Eckart's tunnelling. That is in series with their meeting, as hard spheres 5 Å across, and with the products' parting, by detailed balance with such a meeting (or for a single product, with its falling apart at kT/h). They're forward rates, in the limit of high pressure, with any complex in a steady state. An error of 10 kJ/mol changes one eightfold at 300 °C. The shared entropies' error can be tenfold too, and isn't in the spread."}, "known_errors": ["Against measurements on small molecules, ωB97M-V missed three of our five marks. Its reaction enthalpies are off by 7 kJ/mol on average (8%) in 27 cases with no transition metal, which passed, and by 20 (24%) in 14 with one, which missed. Its 16 rates of abstraction are off threefold on average, which passed. Its 12 other rates are off twentyfold, and their changes between like cases by 106%, which missed. The worst are its only two of transition metals: Ti(NMe2)4 with NH3 is ten million times too slow, for no known reason, and Fe(CO)4 with H2, which changes spin, 20,000 times too fast. Its 20 activation energies are off by 7 kJ/mol (42%), which missed. In that order CCSD(T), which lacks that Ti case, is off by 6%, 16%, elevenfold, eightfold and 21%. Four more cases have no calculated rate. Nearly all the rates are of silanes and germanes, and none is of Mo, W, Ru, Rh or Ir, nor of an exchange between centres, a silylation, an addition to an oxo or a transfer of O.", "In 47 random cases with a rate, most of them small, a separate search from other random starts gave one over ten times higher in 1 (2%), by 300,000 times, and over ten times lower in 2.", "DFT refines only the potential's lowest saddle for a stage, unless that fails. "], "molecules": {"Ni(CH2CHCH2)Cp": {"spin": "singlet", "reacting_bonds": ["Ni–C 1.94 Å, order 0.55; summed over that group's 3 donor atoms, 1.96"], "charges_e": ["Ni +0.10"], "dipole_D": 0.98, "symmetry_number": 1}, "SiH2Cl2": {"spin": "singlet", "reacting_bonds": ["Si–Cl 2.04 Å, order 1.18"], "charges_e": ["Si +0.35"], "dipole_D": 1.23, "symmetry_number": 2}, "NiCpCl": {"spin": "triplet", "reacting_bonds": ["Ni–Cl 2.10 Å, order 1.02"], "charges_e": ["Ni +0.26"], "dipole_D": 4.03, "symmetry_number": 5}, "SiH2ClCH2CHCH2": {"spin": "singlet", "reacting_bonds": ["Si–C 1.87 Å, order 1.05"], "charges_e": ["Si +0.34"], "dipole_D": 1.69, "symmetry_number": 1}}, "reaction_enthalpy_at_298_K_kJ_mol": {"ωB97M-V": 10.2, "PW6B95-D3(BJ)": 10.7, "PBE0-D3(BJ)": 8.0, "r²SCAN-D4": 52.0, "CCSD(T)": 67.7, "range": "59.7 kJ/mol, 201% of their mean size", "signs": "agree"}, "of_which_zero_point_kJ_mol": -2.8, "reaction_entropy_at_298_K_J_mol_K": 34.6, "ωB97M-V_reaction_free_energy_at_1_bar_kJ_mol": {"100 °C": -2.0, "200 °C": -4.3, "300 °C": -6.4, "400 °C": -8.3}, "paths": [{"whole_spin": "singlet", "tries": 224, "path": "The lowest found. A lower one may exist.", "stages": [{"saddle_between": "the reactants' complex and the products' complex, by descents in DFT", "imaginary_mode_cm-1": "123i", "enthalpy_over_the_free_reactants_at_298_K_kJ_mol": {"ωB97M-V": 98.7, "PW6B95-D3(BJ)": 92.3, "PBE0-D3(BJ)": 91.4, "r²SCAN-D4": 107.3, "range": "15.9 kJ/mol, 16% of their mean size", "signs": "agree"}, "of_which_zero_point_kJ_mol": 2.3, "entropy_at_298_K_J_mol_K": -170.9, "parting": ["Ni–C 2.08 Å, order 0.50; summed over that group's 3 donor atoms, 0.65", "Si–Cl 2.66 Å, order 0.27"], "forming": ["Ni–Cl 2.19 Å, order 0.78", "Si–C 2.13 Å, order 0.57"], "other_bonds_between_the_two": ["Ni–Si 2.33 Å, order 0.42"], "charge_on_the_first_reactants_atoms_e": 0.26, "spin_on_them": 0.03, "structure_Å": "Ni 0.00 0.00 0.00; C -1.39 -1.31 -0.83; H -2.04 -1.50 0.04; H -2.06 -1.39 -1.70; C -0.31 -2.33 -1.01; H 0.25 -2.27 -1.94; C -0.04 -3.30 -0.13; H -0.59 -3.39 0.82; H 0.73 -4.05 -0.32; C 0.40 1.69 1.32; H 0.53 2.70 0.94; C -0.80 1.09 1.71; H -1.79 1.55 1.72; C -0.51 -0.29 2.03; H -1.25 -1.03 2.36; C 0.88 -0.51 1.92; H 1.41 -1.45 2.09; C 1.43 0.68 1.38; H 2.47 0.83 1.09; Cl 1.02 0.48 -1.88; Si -1.60 0.69 -1.55; H -1.23 2.09 -1.26; H -1.68 0.42 -2.99; Cl -3.60 0.74 -0.88"}], "lowest_complexes_found": [{"what": "the products' complex", "enthalpy_over_the_free_reactants_at_298_K_kJ_mol": {"ωB97M-V": -23.1, "PW6B95-D3(BJ)": -18.6, "PBE0-D3(BJ)": -23.6, "r²SCAN-D4": -19.6, "range": "5.0 kJ/mol, 24% of their mean size", "signs": "agree"}, "entropy_at_298_K_J_mol_K": -176.1, "parting": ["Ni–C 2.03 Å, order 0.61; summed over that group's 3 donor atoms, 1.18", "Si–Cl 3.66 Å, order 0.00"], "forming": ["Ni–Cl 2.18 Å, order 0.85", "Si–C 1.87 Å, order 1.05"], "charge_on_the_first_reactants_atoms_e": 0.25}]}, {"whole_spin": "triplet", "tries": 216, "path": "The lowest that one search found. A lower one may exist.", "another_search": "Those tries were in two searches, and the other's path is 1.5 powers of ten slower at 300 °C in ωB97M-V.", "stages": [{"saddle_between": "the reactants' complex and the products' complex, by descents in DFT", "imaginary_mode_cm-1": "158i", "enthalpy_over_the_free_reactants_at_298_K_kJ_mol": {"ωB97M-V": 80.1, "PW6B95-D3(BJ)": 72.0, "PBE0-D3(BJ)": 67.1, "r²SCAN-D4": 104.4, "range": "37.3 kJ/mol, 46% of their mean size", "signs": "agree"}, "of_which_zero_point_kJ_mol": 0.0, "entropy_at_298_K_J_mol_K": -159.1, "parting": ["Ni–C 2.05 Å, order 0.77; summed over that group's 3 donor atoms, 0.89", "Si–Cl 2.07 Å, order 1.07"], "forming": ["Ni–Cl 2.96 Å, order 0.11", "Si–C 2.47 Å, order 0.41"], "other_bonds_between_the_two": ["Ni–Si 2.85 Å, order 0.14", "Ni–H 1.91 Å, order 0.20"], "charge_on_the_first_reactants_atoms_e": 0.07, "spin_on_them": 1.88, "structure_Å": "Ni 0.00 0.00 0.00; C -3.00 -1.37 1.12; H -2.65 -2.41 1.19; H -4.08 -1.22 0.99; C -2.22 -0.34 1.59; H -2.70 0.65 1.64; C -0.81 -0.38 1.84; H -0.41 -1.36 2.13; H -0.44 0.43 2.48; C 2.17 -0.28 -0.04; H 2.69 -1.03 0.56; C 1.64 -0.47 -1.35; H 1.67 -1.39 -1.93; C 1.03 0.74 -1.76; H 0.51 0.91 -2.70; C 1.18 1.69 -0.70; H 0.81 2.71 -0.70; C 1.90 1.06 0.35; H 2.15 1.51 1.31; Cl -1.45 -1.64 -3.14; Si -2.25 -1.24 -1.24; H -0.99 -1.56 -0.47; H -3.49 -2.03 -1.36; Cl -2.52 0.81 -1.32"}]}], "rates": {"whole_spin": "triplet", "°C": [100, 200, 300, 400], "log10_rate_constant_cm3_per_molecule_and_s": {"ωB97M-V": [-26.1, -23.6, -22.0, -20.8], "PW6B95-D3(BJ)": [-24.9, -22.7, -21.2, -20.2], "PBE0-D3(BJ)": [-24.2, -22.2, -20.8, -19.8], "r²SCAN-D4": [-29.4, -26.3, -24.2, -22.7], "range": [5.2, 4.1, 3.4, 2.9]}, "ωB97M-V_log10_chance_per_collision": [-16.5, -14.1, -12.5, -11.4], "ωB97M-V_limited_at_300_°C_by": "a saddle", "ωB97M-V_tunnelling_factor_at_the_highest_saddle": [1.0, 1.0, 1.0, 1.0]}, "doubts": ["Some of these results are doubtful; see the notes after them."], "notes_on_the_results": {"doubts": ["CCSD(T) is unsure for Ni(CH2CHCH2)Cp, whose T1 diagnostic is 0.048.", "The singlet saddle mixes spins (⟨S²⟩ is 0.30 in ωB97M-V, for 0), so one determinant describes it poorly, and nothing was projected out.", "On the potential the singlet saddle's descent towards the reactants stops in a strained form, about 71 kJ/mol over them. The way between the two wasn't sought, so the barrier may be higher.", "The rate is the triplet path's, which the reactants in their lowest spins can reach only by a change of spin. That crossing wasn't calculated, and can make it far slower.", "The singlet path, which the reactants enter with no crossing, gives a log10 rate constant of -24.2 at 300 °C in ωB97M-V, which is what would remain if they never crossed on the way in."]}, "run_times": ["search over shapes, conformers and spins, with the learned potential OrbMol-v2, 4 runs (5 to 19 atoms): 13 to 191 s each on 4 vCPUs (AMD EPYC, Intel Xeon).", "ωB97X-D3(BJ) relaxations and vibrations, and single points in four functionals, in PySCF, 3 runs (12 to 19 atoms): 238 to 1,217 s each on 8 vCPUs (AMD EPYC, Intel Xeon).", "ωB97X-D3(BJ) relaxations and vibrations, and single points in four functionals, in PySCF (5 atoms): 66 s on 4 vCPUs (AMD EPYC).", "search for a reaction's path, with the learned potential OrbMol-v2, 4 runs (24 atoms): 758 to 1,387 s each on 16 vCPUs (AMD EPYC, Intel Xeon).", "ωB97X-D3(BJ) saddle search and vibrations, and single points in four functionals, in PySCF, 3 runs (24 atoms): 8,864 to 11,252 s each on 16 vCPUs (AMD EPYC).", "ωB97X-D3(BJ) relaxation of a complex, its vibrations, and single points in four functionals, in PySCF (24 atoms): 2,845 s on 16 vCPUs (AMD EPYC).", "CCSD(T) in a triple-zeta basis, and MP2 in that and a quadruple-zeta one, in PySCF, 2 runs (12 to 19 atoms): 6,221 to 7,121 s each on 32 vCPUs (AMD EPYC).", "CCSD(T) in a triple-zeta basis, and MP2 in that and a quadruple-zeta one, in PySCF (5 atoms): 63 s on 4 vCPUs (AMD EPYC).", "CCSD(T) in a triple-zeta basis, and MP2 in that and a quadruple-zeta one, in PySCF (12 atoms): 453 s on 8 vCPUs (AMD EPYC)."]}